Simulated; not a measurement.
{"series": "Thermal ALD from Ni(CO)4 and SiH3CH3", "what_changes": "the film or its face", "about": "These values are gathered from the members' own records, and the series may have further members that aren't given here. A pair of members is compared in the methods that have both. The methods disagree on it if two put it in opposite orders, each by more than any stated margin, and it's otherwise too close to tell if one is within that margin. Signs are counted likewise. A percentage is null where the mean size is within the margin. Agreement between methods doesn't show that they're right.", "quantities": [{"quantity": "the lowest temperature at which the precursor by itself goes on depositing its metal, or a carbide, nitride, oxide or phosphide of it, in K", "methods_and_checks": ["Our own mean-field simulations of thermal ALD on one face of the film, every 25 °C from 50 to 650 °C, with rate constants from plane-wave DFT: rev-vdW-DF2's structures and vibrations, and each functional's single points. Doses are 10 Pa of the precursor for 2 s and 100 Pa of each co-reactant for 10 s. optB88-vdW is close kin to rev-vdW-DF2, and RPBE has no dispersion, which can give a molecule a false barrier to landing. The model has only the film's own surface and buries free carbon only where a quantity says so, so it can miss the decomposition that ends a real window. It assumes that by-products never return, so that an uphill cycle can run, that a dose of Si or B limits itself, and that just one layer of a compound film can react in a cycle, and mixes freely. It also assumes that H and a co-reactant's own species don't crowd the precursor's, though in DFT's layers they do. Many windows rest on that, so a note gives rev-vdW-DF2's value with shared crowding where it differs. Each cycle has its own list of steps, whose choice can change a carbon-bearing precursor's growth hundreds of times, and decide whether there is any. A full layer can jam, since a step's products need their whole size in it, which can give a false lack of growth. Growth can be very sensitive to those sizes: making one residue 7% smaller cut one cycle's a hundredfold, and giving fragments that differ only in H their own sizes, in place of one, moved some onsets by over 200 K, in several functionals alike. Growth counts as the film's where it's near its composition, the precursor doesn't go on depositing with its residues, and no one foreign solid stays favoured, with over one atom a nm² of its foreign elements on the face, through all the doses (in unlimited growth, the precursor's) of the last cycle, or of most of the last ones where they swing. One usually is after some dose, so a real film may be impure. Growth doesn't count as self-limited where a longer dose of the precursor, or of a co-reactant with Al or Zn, was found to raise the deposit steeply, to several layers. All four functionals put every checked deposition from a halide, a carbonyl or RuO4 too far uphill, by about half of its enthalpy's mean size, so a lack of growth, or etching, may be false even where they agree. This model missed our pass mark against published processes (70% of each outcome right, and temperatures within 50 K, better than guessing their median and 75% in order). So did an earlier version, whose cases guided its changes. It ran at its own doses, on flat faces, and is fitted to no case, but wasn't built blind to any. Growth counted, self-limited or not, at any temperature that the paper tried, unless one foreign solid stayed favoured. The figures are rev-vdW-DF2's. Its new cases are too few for a pass. Of 6 processes that grew the metal, it grew it in 3, but all of those are just old cases with one more dose. In 6 that grew an oxide or a nitride, it grew no metal, but nothing else either. For 7 precursors, its temperatures of decomposition were a mean 219 K from the published ones (42% of the absolute temperature; +162 K with its sign), or 120 K (23%; +40 K) if their carbon can become graphite, against 85 K for guessing their median. Many of the published ones are only upper bounds, and one is disputed. On the old cases, which are no test of the changes, it grew the metal in 19 of the 24 that did (RPBE in 4, and rev-vdW-DF2 in 2 if every adsorbate crowds every other), and wrongly in 3 of the 11 that didn't. It was off by 78 K (16%; +58 K) in 18 lowest reported temperatures of growth, against 47 K for guessing, and by 267 K (50%; +255 K) in 8 of decomposition, or 126 K (24%; +37 K) with graphite, against 86 K. Temperatures outside 50 to 650 °C count as those ends, and without graphite 9 of the 15 precursors didn't decompose below 650 °C. Most of the processes that grew the metal burn the ligands of Ru, Rh or Ir, and none confirms the model's growth from a chloride, or of a silicide or an aluminide. The model also missed our pass mark on published processes for Co, Cu, Ni, Pt, W and four nitrides, with no silicide or aluminide among them. They were listed beforehand, but the model was then changed after runs on closely related cycles, and a few weren't calculated. In rev-vdW-DF2 it grew the metal in 13 of 15 that did (7 if every adsorbate crowds every other, and 4 in RPBE), though two of those were only a Cu precursor's own decomposition. The count stayed at 13 until more of nitrogen's steps were added, which made it 14, but that came after these results had been seen, so the gain is no test. It grew the metal in just 2 of 12 more that had been set aside as poorer tests. It grew a conducting nitride in 2 of 10 that did, and only from 450 °C. Of 28 that gave an oxide, another nitride or nothing, it wrongly grew the conductor in 11 (4 with that crowding), and nothing in 14. With O₂ or O₃ as the only co-reactant, all 12 processes of Co, Cu, Ni and W really gave oxides, but it gave the metal in 7. It was off by a mean 122 K (23% of the absolute temperature; +89 K with its sign) in 11 lowest reported temperatures of growth, most of all on the nitrides, against 79 K for guessing their median. In 11 temperatures of decomposition, many only bounds and none on Cu or Ni, it was off by 264 K (51%; +264 K), or 135 K (26%; +84 K) with graphite, against 66 K. Those figures count as 650 °C the 2 that didn't grow below that, and the 7 that didn't decompose (1 with graphite)."], "members": [{"member": "NiSi(010)", "note": "Perhaps lower in rev-vdW-DF2 and optB88-vdW. Any metal from the precursor by itself grows at this compound face's rates, though it would soon cover the face, so such growth may be false. The precursor's carbon has no sink in the model's main runs, so any that stays shuts the face, and limits the growth by assumption. A lack of deposition by the precursor alone, or a window's upper end, is therefore no sign that it's stable. In the other limit, if its carbon can also become graphite with no barrier, which may be too easy, the precursor alone first goes on depositing at 50 °C in rev-vdW-DF2. Only bare C atoms and chains become graphite, so any other fragments can jam the face, and delay that by over 100 K. Near or below the simulated amounts of Ni*, DFT's layers rebuild the face or react, so their saturation is unsure, and a real face may go on reacting.", "rev-vdW-DF2": 323.0, "r²SCAN+rVV10": 348.0, "optB88-vdW": 323.0, "RPBE": 598.0}, {"member": "NiSi(111)", "note": "No temperature can be given in RPBE. Any metal from the precursor by itself grows at this compound face's rates, though it would soon cover the face, so such growth may be false. The precursor's carbon has no sink in the model's main runs, so any that stays shuts the face, and limits the growth by assumption. A lack of deposition by the precursor alone, or a window's upper end, is therefore no sign that it's stable. In the other limit, if its carbon can also become graphite with no barrier, which may be too easy, the precursor alone first goes on depositing at 250 °C in rev-vdW-DF2. Only bare C atoms and chains become graphite, so any other fragments can jam the face, and delay that by over 100 K.", "rev-vdW-DF2": 523.0, "r²SCAN+rVV10": 548.0, "optB88-vdW": 548.0}, {"member": "NiSi₂(111)", "note": "No temperature can be given in RPBE. With shared crowding, none. Any metal from the precursor by itself grows at this compound face's rates, though it would soon cover the face, so such growth may be false. The precursor's carbon has no sink in the model's main runs, so any that stays shuts the face, and limits the growth by assumption. A lack of deposition by the precursor alone, or a window's upper end, is therefore no sign that it's stable. In the other limit, if its carbon can also become graphite with no barrier, which may be too easy, the precursor alone first goes on depositing at 275 °C in rev-vdW-DF2. Only bare C atoms and chains become graphite, so any other fragments can jam the face, and delay that by over 100 K.", "rev-vdW-DF2": 548.0, "r²SCAN+rVV10": 548.0, "optB88-vdW": 498.0}, {"member": "δ-Ni₂Si(100)", "note": "Perhaps lower in rev-vdW-DF2, r²SCAN+rVV10, optB88-vdW and RPBE. Any metal from the precursor by itself grows at this compound face's rates, though it would soon cover the face, so such growth may be false. The precursor's carbon has no sink in the model's main runs, so any that stays shuts the face, and limits the growth by assumption. A lack of deposition by the precursor alone, or a window's upper end, is therefore no sign that it's stable. In the other limit, if its carbon can also become graphite with no barrier, which may be too easy, the precursor alone first goes on depositing at 50 °C in rev-vdW-DF2. Only bare C atoms and chains become graphite, so any other fragments can jam the face, and delay that by over 100 K.", "rev-vdW-DF2": 323.0, "r²SCAN+rVV10": 323.0, "optB88-vdW": 323.0, "RPBE": 323.0}], "agreement": {"margin": 25.0, "all methods but RPBE": {"on_each_member's_sign": {"agree": 4, "disagree": 0}, "on_each_pair's_order": {"agree": 4, "disagree": 0, "too_close_to_tell": 2}}, "all methods": {"on_each_member's_sign": {"agree": 4, "disagree": 0}, "on_each_pair's_order": {"agree": 4, "disagree": 0, "too_close_to_tell": 2}}, "r²SCAN+rVV10 against rev-vdW-DF2": {"on_each_member's_sign": {"agree": 4, "disagree": 0}, "on_each_pair's_order": {"agree": 4, "disagree": 0, "too_close_to_tell": 2}, "mean_difference": 12.5, "mean_absolute_difference_as_percent_of_the_mean_size": 2.9, "mean_absolute_difference_in_changes_between_members_as_percent_of_their_mean_size": 11.4}, "optB88-vdW against rev-vdW-DF2": {"on_each_member's_sign": {"agree": 4, "disagree": 0}, "on_each_pair's_order": {"agree": 4, "disagree": 0, "too_close_to_tell": 2}, "mean_difference": -6.25, "mean_absolute_difference_as_percent_of_the_mean_size": 4.4, "mean_absolute_difference_in_changes_between_members_as_percent_of_their_mean_size": 25.7}, "RPBE against rev-vdW-DF2": {"on_each_member's_sign": {"agree": 2, "disagree": 0}, "on_each_pair's_order": {"agree": 0, "disagree": 0, "too_close_to_tell": 1}, "mean_difference": 138.0, "mean_absolute_difference_as_percent_of_the_mean_size": 42.6, "mean_absolute_difference_in_changes_between_members_as_percent_of_their_mean_size": null}}}, {"quantity": "the lowest temperature at which the precursor by itself goes on depositing if its carbon can also become graphite with no barrier, in K", "methods_and_checks": ["Our own mean-field simulations of thermal ALD on one face of the film, every 25 °C from 50 to 650 °C, with rate constants from plane-wave DFT: rev-vdW-DF2's structures and vibrations, and each functional's single points. Doses are 10 Pa of the precursor for 2 s and 100 Pa of each co-reactant for 10 s. optB88-vdW is close kin to rev-vdW-DF2, and RPBE has no dispersion, which can give a molecule a false barrier to landing. The model has only the film's own surface and buries free carbon only where a quantity says so, so it can miss the decomposition that ends a real window. It assumes that by-products never return, so that an uphill cycle can run, that a dose of Si or B limits itself, and that just one layer of a compound film can react in a cycle, and mixes freely. It also assumes that H and a co-reactant's own species don't crowd the precursor's, though in DFT's layers they do. Many windows rest on that, so a note gives rev-vdW-DF2's value with shared crowding where it differs. Each cycle has its own list of steps, whose choice can change a carbon-bearing precursor's growth hundreds of times, and decide whether there is any. A full layer can jam, since a step's products need their whole size in it, which can give a false lack of growth. Growth can be very sensitive to those sizes: making one residue 7% smaller cut one cycle's a hundredfold, and giving fragments that differ only in H their own sizes, in place of one, moved some onsets by over 200 K, in several functionals alike. Growth counts as the film's where it's near its composition, the precursor doesn't go on depositing with its residues, and no one foreign solid stays favoured, with over one atom a nm² of its foreign elements on the face, through all the doses (in unlimited growth, the precursor's) of the last cycle, or of most of the last ones where they swing. One usually is after some dose, so a real film may be impure. Growth doesn't count as self-limited where a longer dose of the precursor, or of a co-reactant with Al or Zn, was found to raise the deposit steeply, to several layers. All four functionals put every checked deposition from a halide, a carbonyl or RuO4 too far uphill, by about half of its enthalpy's mean size, so a lack of growth, or etching, may be false even where they agree. This model missed our pass mark against published processes (70% of each outcome right, and temperatures within 50 K, better than guessing their median and 75% in order). So did an earlier version, whose cases guided its changes. It ran at its own doses, on flat faces, and is fitted to no case, but wasn't built blind to any. Growth counted, self-limited or not, at any temperature that the paper tried, unless one foreign solid stayed favoured. The figures are rev-vdW-DF2's. Its new cases are too few for a pass. Of 6 processes that grew the metal, it grew it in 3, but all of those are just old cases with one more dose. In 6 that grew an oxide or a nitride, it grew no metal, but nothing else either. For 7 precursors, its temperatures of decomposition were a mean 219 K from the published ones (42% of the absolute temperature; +162 K with its sign), or 120 K (23%; +40 K) if their carbon can become graphite, against 85 K for guessing their median. Many of the published ones are only upper bounds, and one is disputed. On the old cases, which are no test of the changes, it grew the metal in 19 of the 24 that did (RPBE in 4, and rev-vdW-DF2 in 2 if every adsorbate crowds every other), and wrongly in 3 of the 11 that didn't. It was off by 78 K (16%; +58 K) in 18 lowest reported temperatures of growth, against 47 K for guessing, and by 267 K (50%; +255 K) in 8 of decomposition, or 126 K (24%; +37 K) with graphite, against 86 K. Temperatures outside 50 to 650 °C count as those ends, and without graphite 9 of the 15 precursors didn't decompose below 650 °C. Most of the processes that grew the metal burn the ligands of Ru, Rh or Ir, and none confirms the model's growth from a chloride, or of a silicide or an aluminide. The model also missed our pass mark on published processes for Co, Cu, Ni, Pt, W and four nitrides, with no silicide or aluminide among them. They were listed beforehand, but the model was then changed after runs on closely related cycles, and a few weren't calculated. In rev-vdW-DF2 it grew the metal in 13 of 15 that did (7 if every adsorbate crowds every other, and 4 in RPBE), though two of those were only a Cu precursor's own decomposition. The count stayed at 13 until more of nitrogen's steps were added, which made it 14, but that came after these results had been seen, so the gain is no test. It grew the metal in just 2 of 12 more that had been set aside as poorer tests. It grew a conducting nitride in 2 of 10 that did, and only from 450 °C. Of 28 that gave an oxide, another nitride or nothing, it wrongly grew the conductor in 11 (4 with that crowding), and nothing in 14. With O₂ or O₃ as the only co-reactant, all 12 processes of Co, Cu, Ni and W really gave oxides, but it gave the metal in 7. It was off by a mean 122 K (23% of the absolute temperature; +89 K with its sign) in 11 lowest reported temperatures of growth, most of all on the nitrides, against 79 K for guessing their median. In 11 temperatures of decomposition, many only bounds and none on Cu or Ni, it was off by 264 K (51%; +264 K), or 135 K (26%; +84 K) with graphite, against 66 K. Those figures count as 650 °C the 2 that didn't grow below that, and the 7 that didn't decompose (1 with graphite)."], "members": [{"member": "NiSi(010)", "note": "Perhaps lower in rev-vdW-DF2 and optB88-vdW. Any metal from the precursor by itself grows at this compound face's rates, though it would soon cover the face, so such growth may be false. The precursor's carbon has no sink in the model's main runs, so any that stays shuts the face, and limits the growth by assumption. A lack of deposition by the precursor alone, or a window's upper end, is therefore no sign that it's stable. In the other limit, if its carbon can also become graphite with no barrier, which may be too easy, the precursor alone first goes on depositing at 50 °C in rev-vdW-DF2. Only bare C atoms and chains become graphite, so any other fragments can jam the face, and delay that by over 100 K. Near or below the simulated amounts of Ni*, DFT's layers rebuild the face or react, so their saturation is unsure, and a real face may go on reacting.", "rev-vdW-DF2": 323.0, "r²SCAN+rVV10": 348.0, "optB88-vdW": 323.0, "RPBE": 598.0}, {"member": "NiSi(111)", "note": "No temperature can be given in RPBE. Any metal from the precursor by itself grows at this compound face's rates, though it would soon cover the face, so such growth may be false. The precursor's carbon has no sink in the model's main runs, so any that stays shuts the face, and limits the growth by assumption. A lack of deposition by the precursor alone, or a window's upper end, is therefore no sign that it's stable. In the other limit, if its carbon can also become graphite with no barrier, which may be too easy, the precursor alone first goes on depositing at 250 °C in rev-vdW-DF2. Only bare C atoms and chains become graphite, so any other fragments can jam the face, and delay that by over 100 K.", "rev-vdW-DF2": 523.0, "r²SCAN+rVV10": 548.0, "optB88-vdW": 548.0}, {"member": "NiSi₂(111)", "note": "No temperature can be given in RPBE. With shared crowding, none. Any metal from the precursor by itself grows at this compound face's rates, though it would soon cover the face, so such growth may be false. The precursor's carbon has no sink in the model's main runs, so any that stays shuts the face, and limits the growth by assumption. A lack of deposition by the precursor alone, or a window's upper end, is therefore no sign that it's stable. In the other limit, if its carbon can also become graphite with no barrier, which may be too easy, the precursor alone first goes on depositing at 275 °C in rev-vdW-DF2. Only bare C atoms and chains become graphite, so any other fragments can jam the face, and delay that by over 100 K.", "rev-vdW-DF2": 548.0, "r²SCAN+rVV10": 548.0, "optB88-vdW": 498.0}, {"member": "δ-Ni₂Si(100)", "note": "Perhaps lower in rev-vdW-DF2, r²SCAN+rVV10, optB88-vdW and RPBE. Any metal from the precursor by itself grows at this compound face's rates, though it would soon cover the face, so such growth may be false. The precursor's carbon has no sink in the model's main runs, so any that stays shuts the face, and limits the growth by assumption. A lack of deposition by the precursor alone, or a window's upper end, is therefore no sign that it's stable. In the other limit, if its carbon can also become graphite with no barrier, which may be too easy, the precursor alone first goes on depositing at 50 °C in rev-vdW-DF2. Only bare C atoms and chains become graphite, so any other fragments can jam the face, and delay that by over 100 K.", "rev-vdW-DF2": 323.0, "r²SCAN+rVV10": 323.0, "optB88-vdW": 323.0, "RPBE": 323.0}], "agreement": {"margin": 25.0, "all methods but RPBE": {"on_each_member's_sign": {"agree": 4, "disagree": 0}, "on_each_pair's_order": {"agree": 4, "disagree": 0, "too_close_to_tell": 2}}, "all methods": {"on_each_member's_sign": {"agree": 4, "disagree": 0}, "on_each_pair's_order": {"agree": 4, "disagree": 0, "too_close_to_tell": 2}}, "r²SCAN+rVV10 against rev-vdW-DF2": {"on_each_member's_sign": {"agree": 4, "disagree": 0}, "on_each_pair's_order": {"agree": 4, "disagree": 0, "too_close_to_tell": 2}, "mean_difference": 12.5, "mean_absolute_difference_as_percent_of_the_mean_size": 2.9, "mean_absolute_difference_in_changes_between_members_as_percent_of_their_mean_size": 11.4}, "optB88-vdW against rev-vdW-DF2": {"on_each_member's_sign": {"agree": 4, "disagree": 0}, "on_each_pair's_order": {"agree": 4, "disagree": 0, "too_close_to_tell": 2}, "mean_difference": -6.25, "mean_absolute_difference_as_percent_of_the_mean_size": 4.4, "mean_absolute_difference_in_changes_between_members_as_percent_of_their_mean_size": 25.7}, "RPBE against rev-vdW-DF2": {"on_each_member's_sign": {"agree": 2, "disagree": 0}, "on_each_pair's_order": {"agree": 0, "disagree": 0, "too_close_to_tell": 1}, "mean_difference": 138.0, "mean_absolute_difference_as_percent_of_the_mean_size": 42.6, "mean_absolute_difference_in_changes_between_members_as_percent_of_their_mean_size": null}}}, {"quantity": "the width of the film's window of self-limited growth up to 400 °C, in K (25 for each temperature in it)", "methods_and_checks": ["Our own mean-field simulations of thermal ALD on one face of the film, every 25 °C from 50 to 650 °C, with rate constants from plane-wave DFT: rev-vdW-DF2's structures and vibrations, and each functional's single points. Doses are 10 Pa of the precursor for 2 s and 100 Pa of each co-reactant for 10 s. optB88-vdW is close kin to rev-vdW-DF2, and RPBE has no dispersion, which can give a molecule a false barrier to landing. The model has only the film's own surface and buries free carbon only where a quantity says so, so it can miss the decomposition that ends a real window. It assumes that by-products never return, so that an uphill cycle can run, that a dose of Si or B limits itself, and that just one layer of a compound film can react in a cycle, and mixes freely. It also assumes that H and a co-reactant's own species don't crowd the precursor's, though in DFT's layers they do. Many windows rest on that, so a note gives rev-vdW-DF2's value with shared crowding where it differs. Each cycle has its own list of steps, whose choice can change a carbon-bearing precursor's growth hundreds of times, and decide whether there is any. A full layer can jam, since a step's products need their whole size in it, which can give a false lack of growth. Growth can be very sensitive to those sizes: making one residue 7% smaller cut one cycle's a hundredfold, and giving fragments that differ only in H their own sizes, in place of one, moved some onsets by over 200 K, in several functionals alike. Growth counts as the film's where it's near its composition, the precursor doesn't go on depositing with its residues, and no one foreign solid stays favoured, with over one atom a nm² of its foreign elements on the face, through all the doses (in unlimited growth, the precursor's) of the last cycle, or of most of the last ones where they swing. One usually is after some dose, so a real film may be impure. Growth doesn't count as self-limited where a longer dose of the precursor, or of a co-reactant with Al or Zn, was found to raise the deposit steeply, to several layers. All four functionals put every checked deposition from a halide, a carbonyl or RuO4 too far uphill, by about half of its enthalpy's mean size, so a lack of growth, or etching, may be false even where they agree. This model missed our pass mark against published processes (70% of each outcome right, and temperatures within 50 K, better than guessing their median and 75% in order). So did an earlier version, whose cases guided its changes. It ran at its own doses, on flat faces, and is fitted to no case, but wasn't built blind to any. Growth counted, self-limited or not, at any temperature that the paper tried, unless one foreign solid stayed favoured. The figures are rev-vdW-DF2's. Its new cases are too few for a pass. Of 6 processes that grew the metal, it grew it in 3, but all of those are just old cases with one more dose. In 6 that grew an oxide or a nitride, it grew no metal, but nothing else either. For 7 precursors, its temperatures of decomposition were a mean 219 K from the published ones (42% of the absolute temperature; +162 K with its sign), or 120 K (23%; +40 K) if their carbon can become graphite, against 85 K for guessing their median. Many of the published ones are only upper bounds, and one is disputed. On the old cases, which are no test of the changes, it grew the metal in 19 of the 24 that did (RPBE in 4, and rev-vdW-DF2 in 2 if every adsorbate crowds every other), and wrongly in 3 of the 11 that didn't. It was off by 78 K (16%; +58 K) in 18 lowest reported temperatures of growth, against 47 K for guessing, and by 267 K (50%; +255 K) in 8 of decomposition, or 126 K (24%; +37 K) with graphite, against 86 K. Temperatures outside 50 to 650 °C count as those ends, and without graphite 9 of the 15 precursors didn't decompose below 650 °C. Most of the processes that grew the metal burn the ligands of Ru, Rh or Ir, and none confirms the model's growth from a chloride, or of a silicide or an aluminide. The model also missed our pass mark on published processes for Co, Cu, Ni, Pt, W and four nitrides, with no silicide or aluminide among them. They were listed beforehand, but the model was then changed after runs on closely related cycles, and a few weren't calculated. In rev-vdW-DF2 it grew the metal in 13 of 15 that did (7 if every adsorbate crowds every other, and 4 in RPBE), though two of those were only a Cu precursor's own decomposition. The count stayed at 13 until more of nitrogen's steps were added, which made it 14, but that came after these results had been seen, so the gain is no test. It grew the metal in just 2 of 12 more that had been set aside as poorer tests. It grew a conducting nitride in 2 of 10 that did, and only from 450 °C. Of 28 that gave an oxide, another nitride or nothing, it wrongly grew the conductor in 11 (4 with that crowding), and nothing in 14. With O₂ or O₃ as the only co-reactant, all 12 processes of Co, Cu, Ni and W really gave oxides, but it gave the metal in 7. It was off by a mean 122 K (23% of the absolute temperature; +89 K with its sign) in 11 lowest reported temperatures of growth, most of all on the nitrides, against 79 K for guessing their median. In 11 temperatures of decomposition, many only bounds and none on Cu or Ni, it was off by 264 K (51%; +264 K), or 135 K (26%; +84 K) with graphite, against 66 K. Those figures count as 650 °C the 2 that didn't grow below that, and the 7 that didn't decompose (1 with graphite)."], "members": [{"member": "NiSi(010)", "note": "Any metal from the precursor by itself grows at this compound face's rates, though it would soon cover the face, so such growth may be false. The precursor's carbon has no sink in the model's main runs, so any that stays shuts the face, and limits the growth by assumption. A lack of deposition by the precursor alone, or a window's upper end, is therefore no sign that it's stable. In the other limit, if its carbon can also become graphite with no barrier, which may be too easy, the precursor alone first goes on depositing at 50 °C in rev-vdW-DF2. Only bare C atoms and chains become graphite, so any other fragments can jam the face, and delay that by over 100 K. At 200 to 225 °C in rev-vdW-DF2; 200 and 250 °C in r²SCAN+rVV10; 225 to 250 °C in optB88-vdW the cycles don't settle, but swing, and their mean is given. Such swings need the model's uniform layer, and may not be real. Near or below the simulated amounts of Ni*, DFT's layers rebuild the face or react, so their saturation is unsure, and a real face may go on reacting.", "rev-vdW-DF2": 0.0, "r²SCAN+rVV10": 0.0, "optB88-vdW": 0.0, "RPBE": 0.0}, {"member": "NiSi(111)", "note": "Any metal from the precursor by itself grows at this compound face's rates, though it would soon cover the face, so such growth may be false. The precursor's carbon has no sink in the model's main runs, so any that stays shuts the face, and limits the growth by assumption. A lack of deposition by the precursor alone, or a window's upper end, is therefore no sign that it's stable. In the other limit, if its carbon can also become graphite with no barrier, which may be too easy, the precursor alone first goes on depositing at 250 °C in rev-vdW-DF2. Only bare C atoms and chains become graphite, so any other fragments can jam the face, and delay that by over 100 K. At 375 °C in rev-vdW-DF2 the cycles don't settle, but swing, and their mean is given. Such swings need the model's uniform layer, and may not be real. In rev-vdW-DF2 at 325 to 400 °C a dose converts or removes nearly all of the main solid in the one layer within reach, so with a deeper reach it might go on.", "rev-vdW-DF2": 0.0, "r²SCAN+rVV10": 0.0, "optB88-vdW": 0.0, "RPBE": 0.0}, {"member": "NiSi₂(111)", "note": "Any metal from the precursor by itself grows at this compound face's rates, though it would soon cover the face, so such growth may be false. The precursor's carbon has no sink in the model's main runs, so any that stays shuts the face, and limits the growth by assumption. A lack of deposition by the precursor alone, or a window's upper end, is therefore no sign that it's stable. In the other limit, if its carbon can also become graphite with no barrier, which may be too easy, the precursor alone first goes on depositing at 275 °C in rev-vdW-DF2. Only bare C atoms and chains become graphite, so any other fragments can jam the face, and delay that by over 100 K. At 450 °C in r²SCAN+rVV10 the cycles don't settle, but swing, and their mean is given. Such swings need the model's uniform layer, and may not be real. Near or below the simulated amounts of CH3*, DFT's layers rebuild the face or react, so their saturation is unsure, and a real face may go on reacting.", "rev-vdW-DF2": 0.0, "r²SCAN+rVV10": 0.0, "optB88-vdW": 0.0, "RPBE": 0.0}, {"member": "δ-Ni₂Si(100)", "note": "Any metal from the precursor by itself grows at this compound face's rates, though it would soon cover the face, so such growth may be false. The precursor's carbon has no sink in the model's main runs, so any that stays shuts the face, and limits the growth by assumption. A lack of deposition by the precursor alone, or a window's upper end, is therefore no sign that it's stable. In the other limit, if its carbon can also become graphite with no barrier, which may be too easy, the precursor alone first goes on depositing at 50 °C in rev-vdW-DF2. Only bare C atoms and chains become graphite, so any other fragments can jam the face, and delay that by over 100 K. Near or below the simulated amounts of Si*, DFT's layers rebuild the face or react, so their saturation is unsure, and a real face may go on reacting.", "rev-vdW-DF2": 0.0, "r²SCAN+rVV10": 0.0, "optB88-vdW": 0.0, "RPBE": 0.0}], "agreement": {"margin": 25.0, "all methods but RPBE": {"on_each_member's_sign": {"agree": 0, "disagree": 0, "too_close_to_tell": 4}, "on_each_pair's_order": {"agree": 0, "disagree": 0, "too_close_to_tell": 6}}, "all methods": {"on_each_member's_sign": {"agree": 0, "disagree": 0, "too_close_to_tell": 4}, "on_each_pair's_order": {"agree": 0, "disagree": 0, "too_close_to_tell": 6}}, "r²SCAN+rVV10 against rev-vdW-DF2": {"on_each_member's_sign": {"agree": 0, "disagree": 0, "too_close_to_tell": 4}, "on_each_pair's_order": {"agree": 0, "disagree": 0, "too_close_to_tell": 6}, "mean_difference": 0.0, "mean_absolute_difference_as_percent_of_the_mean_size": null, "mean_absolute_difference_in_changes_between_members_as_percent_of_their_mean_size": null}, "optB88-vdW against rev-vdW-DF2": {"on_each_member's_sign": {"agree": 0, "disagree": 0, "too_close_to_tell": 4}, "on_each_pair's_order": {"agree": 0, "disagree": 0, "too_close_to_tell": 6}, "mean_difference": 0.0, "mean_absolute_difference_as_percent_of_the_mean_size": null, "mean_absolute_difference_in_changes_between_members_as_percent_of_their_mean_size": null}, "RPBE against rev-vdW-DF2": {"on_each_member's_sign": {"agree": 0, "disagree": 0, "too_close_to_tell": 4}, "on_each_pair's_order": {"agree": 0, "disagree": 0, "too_close_to_tell": 6}, "mean_difference": 0.0, "mean_absolute_difference_as_percent_of_the_mean_size": null, "mean_absolute_difference_in_changes_between_members_as_percent_of_their_mean_size": null}}}]}